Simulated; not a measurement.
{"series": "Pairs of Y on a site of Hf with a defect on a site of Hf in polar Hf0.5Zr0.5O2 with its cations ordered, at the charge -1", "what_changes": "the partner", "about": "These values are gathered from the members' own records, and the series may have further members that aren't given here. A pair of members is compared in the methods that have both. The methods disagree on it if two put it in opposite orders, each by more than any stated margin, and it's otherwise too close to tell if one is within that margin. Signs are counted likewise. A percentage is null where the mean size is within the margin. Agreement between methods doesn't show that they're right.", "quantities": [{"quantity": "the relaxation volume with the Fermi level tied to the valence band's edge, in Å³", "methods_and_checks": ["Plane-wave PAW DFT, from supercells' stresses, with each method on its own lattice. Against measurements, and as a share of their mean size, HSE06 missed the volumes of 12 dopants in Si, Ge, GaAs and diamond by 20% on average, the pressure shifts of 16 levels in Si, Ge, GaAs and InP by 19%, and the traceless dipoles of 6 defects in Si and diamond by 26%, with every clear sign right. Most of those levels' shifts are largely the band's own. No other host was checked, and so no oxide or nitride."], "members": [{"member": "Mg on a site of Hf", "HSE06": 7.3, "DD-r²SCAN": 7.3, "r²SCAN": 7.4}, {"member": "Sr on a site of Hf", "HSE06": 20.5, "DD-r²SCAN": 20.4, "r²SCAN": 20.9}, {"member": "Ta on a site of Hf", "HSE06": 5.1, "DD-r²SCAN": 5.6, "r²SCAN": 5.5}, {"member": "W on a site of Hf", "HSE06": 4.5, "DD-r²SCAN": 5.1, "r²SCAN": 5.2}], "agreement": {"margin": 0.7, "all methods": {"on_each_member's_sign": {"agree": 4, "disagree": 0}, "on_each_pair's_order": {"agree": 5, "disagree": 0, "too_close_to_tell": 1}}, "DD-r²SCAN against HSE06": {"on_each_member's_sign": {"agree": 4, "disagree": 0}, "on_each_pair's_order": {"agree": 5, "disagree": 0, "too_close_to_tell": 1}, "mean_difference": 0.25, "mean_absolute_difference_as_percent_of_the_mean_size": 3.2, "mean_absolute_difference_in_changes_between_members_as_percent_of_their_mean_size": 5.2}, "r²SCAN against HSE06": {"on_each_member's_sign": {"agree": 4, "disagree": 0}, "on_each_pair's_order": {"agree": 5, "disagree": 0, "too_close_to_tell": 1}, "mean_difference": 0.4, "mean_absolute_difference_as_percent_of_the_mean_size": 4.3, "mean_absolute_difference_in_changes_between_members_as_percent_of_their_mean_size": 3.6}}}]}